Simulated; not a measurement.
{"series": "A film of wurtzite Al₀.₆₇Sc₀.₃₃N (0001), 8 cation planes thick, at the polar bulk's lattice, between two like electrodes, polarised upwards, with one added N atom in the layer of cation plane 3", "what_changes": "both electrodes", "about": "These values are gathered from the members' own records, and the series may have further members that aren't given here. A pair of members is compared in the methods that have both. The methods disagree on it if two put it in opposite orders, each by more than any stated margin, and it's otherwise too close to tell if one is within that margin. Signs are counted likewise. A percentage is null where the mean size is within the margin. Agreement between methods doesn't show that they're right.", "quantities": [{"quantity": "the energy to make the defect, in eV, against half of N₂", "methods_and_checks": ["Each is a shorted, periodic stack at 0 K, relaxed in r²SCAN+rVV10 in VASP from one domain, with interfaces that the learned potential PET-MAD proposed. The other methods are single points on that structure. The electrodes are strained onto the film, by amounts and in cells that can differ between members. An alloy is one ordered arrangement. A stack with an electrode of pure Fe, Co or Ni has collinear spin, and any other has no spin, even if it's magnetic. A defect can trade electrons with the electrodes, and a charged one is then a sheet of charge, which can cost more than a dilute one would. These energies have no measured values to be checked against. Faces of nearly the same energy can have very different barriers, and the search can miss a lower one. Between HfO₂, Hf₀.₅Zr₀.₅O₂ and ZrO₂ on one electrode, beyond the usual shift between those films, 30% of the barriers differed by over 0.25 eV (14% of their mean), and the worst by 2.5 eV, which can reverse the change on switching. So such a difference may come from the face that was found, and not from the film or electrode."], "members": [{"member": "Pt(111)", "note": "There is one in 55 Å², and the atom is 5.3 Å above the bottom cation plane. Its cell has 55 Å², with an electrode strained by up to 2%.", "r²SCAN+rVV10": 3.05, "PBEsol": 2.77, "LDA": 2.37, "RPBE": 3.44}, {"member": "Ti-ended TiN(111)", "note": "There is one in 55 Å², and the atom is 4.4 Å above the bottom cation plane. Its cell has 55 Å², with an electrode strained by up to 6%.", "r²SCAN+rVV10": 2.07, "PBEsol": 1.97, "LDA": 1.5, "RPBE": 2.83}], "agreement": {"margin": 0.05, "all methods": {"on_each_member's_sign": {"agree": 2, "disagree": 0}, "on_each_pair's_order": {"agree": 1, "disagree": 0}}, "PBEsol against r²SCAN+rVV10": {"on_each_member's_sign": {"agree": 2, "disagree": 0}, "on_each_pair's_order": {"agree": 1, "disagree": 0}, "mean_difference": -0.19, "mean_absolute_difference_as_percent_of_the_mean_size": 7.4, "mean_absolute_difference_in_changes_between_members_as_percent_of_their_mean_size": 18.4}, "LDA against r²SCAN+rVV10": {"on_each_member's_sign": {"agree": 2, "disagree": 0}, "on_each_pair's_order": {"agree": 1, "disagree": 0}, "mean_difference": -0.625, "mean_absolute_difference_as_percent_of_the_mean_size": 24.4, "mean_absolute_difference_in_changes_between_members_as_percent_of_their_mean_size": 11.2}, "RPBE against r²SCAN+rVV10": {"on_each_member's_sign": {"agree": 2, "disagree": 0}, "on_each_pair's_order": {"agree": 1, "disagree": 0}, "mean_difference": 0.575, "mean_absolute_difference_as_percent_of_the_mean_size": 22.5, "mean_absolute_difference_in_changes_between_members_as_percent_of_their_mean_size": 37.8}}}]}